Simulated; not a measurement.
{"property": "local vibrational modes of a defect", "host": "3C-SiC", "formula": "SiC", "defect": "C on a site of Si paired with N on a site of C", "symbol": "C_Si–N_C", "charge": "0", "space_group_of_the_host": "F-43m", "series": ["Local modes of C on a site of Si paired with another defect, in 3C-SiC", "Local modes of C_Si–N_C in 3C-SiC, by charge", "Local modes of C_Si–N_C(0) across hosts"], "method": "Every value is calculated by DFT, and not measured, in the plane-wave PAW program VASP 6.6.1, and is in the meta-GGA r²SCAN unless it's under another method's name. The cell has 90 sites, on the lattice of r²SCAN in our DFT code, with one mean-value k-point, a cutoff of 500 eV and the PAW files C_GW_new, N_GW_new and Si. Each run began with a rough one in PBEsol. The form and spin that it starts from were the lowest at this charge in HSE06, in a search of many sites, shapes and spins in our DFT code, on an earlier build, in which this charge is stable for some Fermi levels. That leaves out states whose carrier spreads into the host's bands. Such a search misses a lower form in about 4% of cases. r²SCAN relaxed that start, and moved each light atom (C#1 and N#2) by ±0.02 Å along three axes. The other force constants began as the perfect supercell's in r²SCAN, with guessed springs for new bonds. Those that a local mode needs were then calculated, by further moves along it, until at least 95% of it lay along calculated moves. That analysis is by our own code. To compare methods, the screened hybrid HSE06 and the GGAs PBEsol and RPBE were each set to relax the defect in that cell, and to move it there along the highest of those modes, up to three (only the highest of a degenerate set), allowing for a small change in their shape. All keep that one lattice. Each method's own would change its values. There is no dispersion term, spin–orbit coupling, temperature or zero-point expansion of the lattice.", "lab_check": "For modes of heavier atoms, r²SCAN passed a check against 45 measured lines in semiconductors, with none in an oxide. It found no mode for one. Its harmonic values of the rest were 2.0% off on average and 9% at worst, and its changes between defects in one host were 8% off, with the right sign in 269 of the 270 that were over 3%. HSE06 was about 2% off, and PBEsol and RPBE 3 to 4% too low. Over both H and heavier atoms, 45 isotope shifts were 4.6% off. Most of the measured lines were read in abstracts, reviews and tables, and no mode in a gap of the host's bands was among them.", "known_error": "In 95 defects in oxides, nitrides and other crystals with wide gaps, a cell of about twice this size changed local modes by 0.5% on average and 2.6% at most, but for one that relaxed otherwise. A 2×2×2 k-mesh changed those of about 120 defects by 0.2% on average and 3% at most. Harder PAW files at 950 eV changed 115 defects' modes by 0.5% on average and 7% at most. Moving every atom changed three defects' by at most 0.2%. A mode near a band's edge can count as local in one cell and not in another, and one can be missed if it's weakly localised, above all in a gap, or if it lies mostly on a displaced neighbour. Under 1,000 cm⁻¹ HSE06's values, which come from its forces, are now and then rough. ", "definitions": "A local mode here lies outside the perfect crystal's phonon bands (over 1% above their top, or in a gap and 2.5% clear of them), and has at least 30% of its kinetic energy on the light atoms and their neighbours. The defect's other atoms may have modes of their own, which are given apart, and only where they were calculated and lie over 2% above the bands. The point group is that of the atoms within about 3 Å of the defect, to 0.05 Å. Modes that it makes degenerate are given as one, at their mean, since the cell's shape and its k-points can split them, and can lower the point group too. Wavenumbers are harmonic unless they're called anharmonic, and are for each element's commonest isotope. Whether a mode shows in infrared absorption or Raman scattering isn't calculated. A light atom's force constants and own wavenumbers are with every other atom held, along its three principal axes, and aren't lines of a spectrum. Its quartiles are those of the wavenumbers among which its kinetic energy along that axis is shared once all atoms move. Inside the host's bands these are rough, since they rest mostly on the perfect crystal's force constants, and are no sharp lines. A small v is a vacancy.", "structure_in_r²SCAN": {"shape": "One C lies 0.54 Å from a 4-fold site of Si, with 3 C at 1.57 to 1.58 Å. One N lies on a 4-fold site of C, with 3 Si at 1.77 to 1.78 Å. Those two atoms are 2.70 Å apart.", "point_group": "C3v", "atoms_Å": {"C#1": "0.000 0.000 0.000", "N#2": "1.564 1.559 1.556", "C#3": "-0.707 -0.706 1.216", "C#4": "-0.706 1.218 -0.707", "C#5": "1.220 -0.704 -0.707", "Si#6": "2.495 0.369 2.487", "Si#7": "2.497 2.491 0.368", "Si#8": "0.372 2.489 2.489"}, "largest_force_left_eV/Å": 0.004}, "electrons_in_r²SCAN": {"net_spin_μB": 1, "moments_in_the_atoms'_spheres_μB": {"C#1": 0.39}, "least_gap_within_one_spin_at_the_k_point_eV": 1.28, "energies_of_other_net_spins_above_it_unrelaxed_eV": {"3 μB": 2.85}}, "top_of_the_host's_phonon_bands_in_r²SCAN": "965 cm⁻¹, from the force constants of a perfect cell of 216 sites. Those lack the long-range field of the longest longitudinal optical waves, which may lie higher, or in a gap. Without that field a gap among the optical bands can also close, and a mode in it then isn't listed.", "local_modes": [{"r²SCAN_wavenumber_cm⁻¹": 717, "degeneracy": 2, "split_in_this_cell_into_cm⁻¹": [718, 716], "lies": "in the gap between the host's phonon bands, from 644 to 743 cm⁻¹", "motion": "It's mostly a motion of other atoms, with under a tenth of its kinetic energy on C#1 and N#2.", "shares_of_its_kinetic_energy": {"C#3": 0.22, "C#4": 0.19, "C#5": 0.15}, "by_method_cm⁻¹": {"r²SCAN": 718, "HSE06": 724, "PBEsol": 698, "RPBE": 707}, "methods'_range_as_%_of_their_mean": 3.6}], "light_atoms_in_r²SCAN": [{"atom": "C#1", "neighbours_Å": {"C#3": 1.574, "C#4": 1.575, "C#5": 1.576}, "principal_axes": [{"axis": "0.29 0.52 -0.80", "force_constant_eV/Å²": 27.1, "own_wavenumber_cm⁻¹": 784, "quartiles_cm⁻¹": [580, 880, 950]}, {"axis": "0.77 -0.63 -0.13", "force_constant_eV/Å²": 26.9, "own_wavenumber_cm⁻¹": 781, "quartiles_cm⁻¹": [600, 880, 950]}, {"axis": "-0.57 -0.58 -0.58", "force_constant_eV/Å²": 10.6, "own_wavenumber_cm⁻¹": 491, "quartiles_cm⁻¹": [450, 490, 490]}]}, {"atom": "N#2", "neighbours_Å": {"Si#7": 1.775, "Si#6": 1.775, "Si#8": 1.776}, "principal_axes": [{"axis": "0.81 -0.29 -0.52", "force_constant_eV/Å²": 28.3, "own_wavenumber_cm⁻¹": 742, "quartiles_cm⁻¹": [750, 790, 850]}, {"axis": "0.13 -0.76 0.63", "force_constant_eV/Å²": 28.3, "own_wavenumber_cm⁻¹": 741, "quartiles_cm⁻¹": [750, 790, 850]}, {"axis": "0.58 0.58 0.58", "force_constant_eV/Å²": 11.9, "own_wavenumber_cm⁻¹": 480, "quartiles_cm⁻¹": [370, 480, 550]}]}], "bonds_by_method_Å": {"mean from C#1 to C#3, C#4 and C#5": {"r²SCAN": 1.575, "HSE06": 1.568, "PBEsol": 1.553, "RPBE": 1.562}, "mean from N#2 to Si#7, Si#6 and Si#8": {"r²SCAN": 1.775, "HSE06": 1.774, "PBEsol": 1.782, "RPBE": 1.783}}, "host_crystal": {"primitive_cell_Å": ["2.1783 -2.1783 0.0000", "-2.1783 0.0000 -2.1783", "2.1783 2.1783 0.0000"], "supercell_matrices": {"90 sites": [[1, 2, 4], [-1, 3, 1], [-4, -3, -2]]}}, "run_times": ["r²SCAN relaxation, force constants and local modes, in VASP, in the small cell (90 atoms): 5,209 s on 16 vCPUs (AMD EPYC).", "HSE06 relaxation and displacements, in VASP, in the small cell (90 atoms): 1,429 s on 32 vCPUs (AMD EPYC).", "PBEsol relaxation and displacements, in VASP, in the small cell (90 atoms): 361 s on 16 vCPUs (Intel Xeon).", "RPBE relaxation and displacements, in VASP, in the small cell (90 atoms): 338 s on 16 vCPUs (AMD EPYC).", "r²SCAN single point at another spin, in VASP, in the small cell (90 atoms): 144 s on 16 vCPUs (AMD EPYC)."]}